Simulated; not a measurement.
{"property": "nucleation of a metal on a surface: a small cluster, flat against heaped", "metal": "W", "atoms": 4, "substrate": "monolayer MoSe₂", "series": ["W clusters on monolayer MoSe₂, by the number of atoms", "Clusters of 4 atoms on monolayer MoSe₂, by the metal", "Clusters of 4 W atoms, by the substrate"], "slab": "It's one free-standing layer. Its cell has 48 atoms.", "method": "Plane-wave PAW DFT in our DFT code, with a dipole correction, a 2×2 k-mesh and 0.03 eV of Gaussian smearing, from which the energies are extrapolated to none. r²SCAN+rVV10 (cutoff 450 eV) chose the structures. PBEsol (420 eV) and rev-vdW-DF2 (420 eV) relaxed those again wherever they give a value, with no wider search. Each of these has its own lattice constant. HSE06+D3(BJ) (420 eV) gives single points on r²SCAN+rVV10's structures. r²SCAN+rVV10 in VASP (600 eV) gives single points on r²SCAN+rVV10's structures, for which two starts of the spins were tried. In our DFT code each final energy had a search for lower electronic states with collinear spins, which doesn't try every magnetic order. There is no spin–orbit, zero-point or thermal term, and no vibrations were calculated. The free atom is in each method's lowest state, which needn't be the real atom's.", "search": "The learned potentials PET-MAD-S v1.6.0 and PET-OMat-S v1.0.0 (with D3) and a third one relaxed 450 random, grown and altered starts, and any that split or came within 4.3 Å of its periodic image was dropped. r²SCAN+rVV10 at 450 eV on a 1×1 k-mesh shifted off Γ began to relax 17 of their low structures, and went on with 5, of which 4 had the full settings. A potential also chose some of the relaxations' steps, but every structure here ends on DFT's own forces (at most 0.06 eV/Å, or 0.08 in the other relaxed methods).", "definitions": "A cluster is heaped if an atom sits on top of others, or stands over 1.2 Å above one and clearly further from the slab, so an upright one counts. Any other is called flat, and can be tilted, puckered or even three-dimensional. Either may be a saddle. One under which a bond of the slab has parted counts apart, as reacted. Reactions, alloying and defects weren't searched for. But for their difference, the energies are of the lower of flat and heaped, and a positive binding is a gain.", "known_errors": "This method missed our own marks against measurements. In r²SCAN+rVV10, dimers' binding on metals had a median error of 47% (0.09 eV; always guessing the measured median gives 34%), too strong in 6 of 14, with the right sign in 10 of 11 changes over 0.1 eV. Lone atoms' binding, nearly all on metals, had a median error of 26% (0.53 eV; always guessing the measured median gives 15%), too strong in 21 of 26, with the right sign in 48 of 62 changes over 0.1 eV. Whether the flat cluster of six is the lower gave the observed wetting in 50 of 59 pairs, and wrongly said 'wets' in 9 and 'does not wet' in 0, while guessing that metals alone are wetted gets 50. No nitride, silica or passivated face was among these. A search of twice the effort from another seed, on 25 random pairs of this sort, ended over 0.1 eV lower for 8 of 129 structures and as much higher for 1 (by at most 1.2 eV, or 11% of that one's binding against free atoms). It found 6 forms that the first hadn't, and missed 3. With a denser mesh (and a metal one layer thicker) or a wider sheet, the binding per atom of 12 clusters of four against free atoms moved by at most 0.09 eV (2%). Heaped less flat moved by at most 0.11 eV (10% of its mean size), but for one case whose new search missed the lowest heap, by 2.0 eV.", "doubts": ["Some of these results are doubtful; see the notes after them."], "energies_eV": {"heaped less flat, for the whole cluster (positive if flat is lower)": {"r²SCAN+rVV10": -0.99, "PBEsol": -1.36, "rev-vdW-DF2": -1.06, "HSE06+D3(BJ)": -0.86, "r²SCAN+rVV10 in VASP": -0.98}, "binding per atom, against lone adatoms": {"r²SCAN+rVV10": 2.77, "HSE06+D3(BJ)": 2.54}, "binding of the last atom, against a lone adatom": {"r²SCAN+rVV10": 4.75}, "energy per atom over the bulk metal": {"r²SCAN+rVV10": 4.0, "PBEsol": 3.82, "rev-vdW-DF2": 3.68}, "binding per atom, against free atoms": {"r²SCAN+rVV10": 4.35, "PBEsol": 5.33, "rev-vdW-DF2": 5.05, "HSE06+D3(BJ)": 4.32, "r²SCAN+rVV10 in VASP": 4.36}, "binding against two clusters, of 2 and 2 atoms": {"r²SCAN+rVV10": 6.01, "PBEsol": 6.56, "rev-vdW-DF2": 5.97, "HSE06+D3(BJ)": 5.62}}, "agreement_on_the_sign": {"heaped less flat, for the whole cluster (positive if flat is lower)": "all 4 methods agree", "binding per atom, against lone adatoms": "all 4 methods agree"}, "reacted_over_the_lowest_intact_in_r²SCAN+rVV10_eV": -1.13, "structures_in_r²SCAN+rVV10": {"surface_cell_ang": [[13.22, 0.0], [6.61, 11.44]], "flat": {"shape": "planar", "raised_atoms": 0, "distances_between_neighbours_ang": [2.32, 2.32, 2.33, 2.33, 2.72], "each_atom's_nearest_in_the_slab_ang": ["Se 2.51", "Se 2.51", "Se 2.68", "Se 2.65"], "heights_over_the_clean_slab's_highest_atom_but_H_ang": [2.43, 2.43, 2.57, 2.53], "largest_move_of_a_slab_atom_but_H_ang": 0.08, "bader_charge_e": 0.88, "atoms'_Hirshfeld_moments_muB": [0.8, 0.8, -0.1, -0.2], "moment_of_the_cell_muB": 2.0, "highest_filled_and_lowest_empty_level_on_the_mesh_from_the_vacuum_eV": [-4.21, -4.0], "binding_within_the_cluster_lifted_off_and_frozen_eV": 13.03, "distance_to_its_periodic_image_ang": 10.1, "atoms_from_its_middle_ang": ["W 0.68 -1.18 -0.06", "W -0.68 1.18 -0.06", "W -1.63 -0.94 0.08", "W 1.63 0.94 0.04"], "nearest_slab_atoms_ang": ["Se -0.85 1.47 -2.55", "Se 0.85 -1.48 -2.55", "Se 2.42 1.40 -2.44", "Se -2.43 -1.40 -2.44"]}, "heaped": {"shape": "three-dimensional", "raised_atoms": 2, "distances_between_neighbours_ang": [2.28, 2.45, 2.45, 2.48, 2.48, 2.83], "each_atom's_nearest_in_the_slab_ang": ["Se 2.42, Se 2.52, Se 2.61", "Se 3.49", "Se 2.42, Se 2.52, Se 2.61", "Se 3.42"], "heights_over_the_clean_slab's_highest_atom_but_H_ang": [1.59, 3.04, 1.59, 3.41], "largest_move_of_a_slab_atom_but_H_ang": 0.2, "bader_charge_e": 1.24, "atoms'_Hirshfeld_moments_muB": [0.0, 0.0, 0.0, 0.0], "moment_of_the_cell_muB": 0.0, "highest_filled_and_lowest_empty_level_on_the_mesh_from_the_vacuum_eV": [-3.92, -3.49], "binding_within_the_cluster_lifted_off_and_frozen_eV": 12.64, "binding_of_that_frozen_cluster_to_the_slab_eV": 4.76, "distance_to_its_periodic_image_ang": 10.4, "atoms_from_its_middle_ang": ["W 1.41 0.15 -0.82", "W 0.00 -1.28 0.63", "W -1.41 0.15 -0.82", "W 0.00 0.98 1.00"], "nearest_slab_atoms_ang": ["Se 0.00 1.31 -2.41", "Se -1.68 -1.81 -2.38", "Se 1.68 -1.81 -2.38", "Se -3.33 1.10 -2.31", "Se 3.33 1.10 -2.31", "Mo -1.69 0.13 -4.06", "Mo 1.69 0.13 -4.06"]}, "reacted": {"shape": "three-dimensional", "distances_between_neighbours_ang": [2.27, 2.38, 2.41, 2.67, 2.74, 3.06], "each_atom's_nearest_in_the_slab_ang": ["Se 2.57", "Se 2.44", "Se 2.49, Se 2.53, Se 2.65", "Se 2.65, Mo 2.68, Se 2.69, Se 2.70"], "heights_over_the_clean_slab's_highest_atom_but_H_ang": [2.07, 3.24, 1.36, 0.62], "slab_bonds_parted": {"Mo–Se": 3}, "largest_move_of_a_slab_atom_but_H_ang": 3.02, "bader_charge_e": 1.73, "atoms'_Hirshfeld_moments_muB": [0.0, 0.9, 0.4, -0.1], "moment_of_the_cell_muB": 2.0, "highest_filled_and_lowest_empty_level_on_the_mesh_from_the_vacuum_eV": [-3.86, -3.48], "distance_to_its_periodic_image_ang": 11.2, "atoms_from_its_middle_ang": ["W -1.38 -0.26 0.25", "W 0.17 0.91 1.42", "W 0.54 -1.47 -0.47", "W 0.67 0.82 -1.20"], "nearest_slab_atoms_ang": ["Se 2.26 -0.14 0.74", "Se -1.04 -2.98 -1.74", "Se -2.75 0.04 -1.90", "Se 2.30 2.78 -1.91", "Se 2.32 -2.89 -1.82", "Mo 0.60 1.94 -3.64", "Se -1.04 2.79 -1.89", "Mo -0.90 -0.91 -3.37", "Mo 2.27 -0.86 -3.43"]}}, "states_in_HSE06+D3(BJ)": {"flat": {"moment_of_the_cell_muB": 2.0, "highest_filled_and_lowest_empty_level_on_the_mesh_from_the_vacuum_eV": [-4.18, -3.77]}, "heaped": {"moment_of_the_cell_muB": 0.0, "highest_filled_and_lowest_empty_level_on_the_mesh_from_the_vacuum_eV": [-3.97, -3.25]}, "clean slab": {"band_edges_from_the_vacuum_on_a_3x3_mesh_through_Gamma_eV": [-5.72, -3.81]}, "D3's_part_of_heaped_less_flat_which_can_jump_with_coordination_eV": 0.2}, "lone_adatom": {"binding_against_the_free_atom_eV": {"r²SCAN+rVV10": 1.58, "HSE06+D3(BJ)": 1.78}, "in_r²SCAN+rVV10": {"each_atom's_nearest_in_the_slab_ang": ["Se 2.51, Se 2.51, Se 2.51"], "heights_over_the_clean_slab's_highest_atom_but_H_ang": [1.57], "largest_move_of_a_slab_atom_but_H_ang": 0.14, "bader_charge_e": 0.54, "atoms'_Hirshfeld_moments_muB": [3.9], "moment_of_the_cell_muB": 6.0, "highest_filled_and_lowest_empty_level_on_the_mesh_from_the_vacuum_eV": [-4.77, -4.05]}}, "free_atom's_unpaired_electrons": {"r²SCAN+rVV10": 6.0, "PBEsol": 6.0, "rev-vdW-DF2": 6.0, "HSE06+D3(BJ)": 6.0, "r²SCAN+rVV10 in VASP": 6.0}, "bulk_metal_cohesive_energy_eV": {"r²SCAN+rVV10": 8.35, "PBEsol": 9.14, "rev-vdW-DF2": 8.73}, "clean_slab_in_r²SCAN+rVV10": {"band_edges_from_the_vacuum_on_a_3x3_mesh_through_Gamma_eV": [-5.58, -4.01]}, "other_runs": "Those of the lone adatom, the clean slab and the other references are in this pair's record of two atoms, and each smaller cluster's in its own.", "notes_on_the_results": {"doubts": ["With 1, 2, 3 and 4 W a reacted structure lies lower in r²SCAN+rVV10, so the intact ones that the energies use are only metastable.", "The program questioned the state or energy of the flat cluster in HSE06+D3(BJ) (unconfirmed_state) and the heaped cluster in HSE06+D3(BJ) (dispersion_reference_change)."]}, "run_times": ["relaxations with a learned potential, and not DFT, 5 runs (52 atoms): 1 to 24 s each on one shared H100.", "search for a cluster's structures on the learned potential PET-MAD-S v1.6.0 (52 atoms): 216 s on 8 vCPUs (Intel Xeon).", "search for a cluster's structures on the learned potential PET-OMat-S v1.0.0 (52 atoms): 186 s on 8 vCPUs (Intel Xeon).", "r²SCAN+rVV10 points of a first look at a cluster, in our DFT code, 13 runs (52 atoms): 224 to 1,129 s each on 8 vCPUs (AMD EPYC, Intel Xeon).", "r²SCAN+rVV10 points of a first look at a cluster (first steps chosen on PET-MAD-S v1.6.0, corrected to them), in our DFT code, 2 runs (52 atoms): 414 to 478 s each on 8 vCPUs (AMD EPYC, Intel Xeon).", "r²SCAN+rVV10 points of a first look at a cluster (first steps chosen on PET-OMat-S v1.0.0, corrected to them), in our DFT code, 2 runs (52 atoms): 329 to 443 s each on 8 vCPUs (AMD EPYC).", "r²SCAN+rVV10 points that relax a cluster, in our DFT code, 3 runs (52 atoms): 395 to 533 s each on 8 vCPUs (Intel Xeon).", "r²SCAN+rVV10 points that relax a cluster (first steps chosen on PET-MAD-S v1.6.0, corrected to them), in our DFT code (52 atoms): 255 s on 8 vCPUs (Intel Xeon).", "r²SCAN+rVV10 points that relax a cluster (first steps chosen on PET-OMat-S v1.0.0, corrected to them), in our DFT code (52 atoms): 352 s on 8 vCPUs (Intel Xeon).", "r²SCAN+rVV10 points that relax a cluster, with the search for lower states, in our DFT code, 3 runs (52 atoms): 558 to 1,071 s each on 16 vCPUs (AMD EPYC, Intel Xeon).", "r²SCAN+rVV10 points that relax a cluster, with the search for lower states (first steps chosen on PET-MAD-S v1.6.0, corrected to them), in our DFT code (52 atoms): 645 s on 16 vCPUs (AMD EPYC).", "PBEsol points that relax a cluster, with the search for lower states (first steps chosen on PET-MAD-S v1.6.0, corrected to them), in our DFT code (52 atoms): 719 s on 16 vCPUs (Intel Xeon).", "rev-vdW-DF2 points that relax a cluster, with the search for lower states (first steps chosen on PET-MAD-S v1.6.0, corrected to them), in our DFT code (52 atoms): 209 s on 16 vCPUs (AMD EPYC).", "HSE06+D3(BJ) single point of a cluster on its slab, with the search for lower states, in our DFT code, 2 runs (52 atoms): 1,080 to 6,850 s each on 32 vCPUs (AMD EPYC, Intel Xeon).", "r²SCAN+rVV10 single points of a cluster lifted off its slab, with the search for lower states, in our DFT code, 2 runs (4 atoms): 345 to 671 s each on 8 vCPUs (Intel Xeon).", "PBEsol points that relax a cluster, with the search for lower states, in our DFT code (52 atoms): 316 s on 16 vCPUs (Intel Xeon).", "rev-vdW-DF2 points that relax a cluster, with the search for lower states, in our DFT code (52 atoms): 701 s on 16 vCPUs (Intel Xeon)."]}